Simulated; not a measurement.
{"title": "Ordered monolayers of R–COOH (R = phenyl) on bare Pt(111)", "method": "Plane-wave PAW DFT in VASP 6.6.1, at 0 K with no vibrations. rev-vdW-DF2 relaxed the structures, and r²SCAN+rVV10, optB88-vdW and BEEF-vdW are single points on those. The three vdW-DFs use VASP's recommended PAW datasets at 500 eV, and r²SCAN+rVV10 harder ones at 600 eV. The single points have real-space projectors, a dipole correction and on a metal a finer mesh of k-points than the relaxations. Smearing is Gaussian, of 0.15 eV on a metal and otherwise 0.03, and energies are extrapolated to none. At each density, rigid molecules with extended chains were packed from random starts, the learned potential PET-MAD-S with D3 relaxed and varied the best of those, and DFT relaxed the lowest few. The free molecule is the lowest of up to four conformers, with its chain extended. Further searches started with a ring lying flat on the face, and at each density also with an upright molecule beside it. That one had to stay bound to the face.", "known_errors": "This kind of calculation missed our marks against measured monolayers, each of which was compared at its measured density, or else at the one with the lowest energy per molecule. For 33 layers the change of work function was off by 0.5 to 0.6 eV (69 to 87%, by the functional), mostly too negative, which is about as poor as guessing one value. Only 8 of those were measured from a clean face, and there rev-vdW-DF2 was off by 0.4 eV (56%). The tilts of 22 were off by 23° (109%), mostly too large. The thicknesses of 13 were off by 18%, and the densities of 18 by 19%, both mostly too small. The energies are unchecked. A second, harder search of 55 random layers found a packing over 0.1 eV lower for 3 of them, by up to 0.3 eV (16%). It moved their changes of work function, which depend strongly on the packing, by about 0.14 eV (12%) on average, and by up to 1.6 eV. Finer k-points moved 16 layers' energies by at most 0.02 eV (0.3% on average). The layer is a perfect crystal with at most three molecules in its cell, on a flat face. So small a cell can space the heads unevenly, which overstates a layer's crowding. A real layer has disordered chains, domains and pinholes, and may rebuild the face, as thiolates do on Cu, Ag and Au by binding adatoms. The search started from the stated form of the head, with acidic protons free to move, so another form may be lower. No barrier to forming the layer, or to its falling apart, was calculated. The energies leave out the entropy that a gas loses on binding, and any solvent, so they don't by themselves say which density forms. ", "face": {"name": "bare Pt(111)", "made": "The slab was cut from the bulk crystal, with 4 atomic layers. The lowest 2 are held at the bulk's places. It keeps the lattice constants of r²SCAN+rVV10, and was relaxed again in each layer's own cell."}, "molecule": {"formula": "C₇H₆O₂", "smiles": "OC(=O)c1ccccc1", "R": "phenyl"}, "equation": "R–COOH → RCOO* + ½ H₂", "notation": "* marks what is on the face, and a negative energy is downhill from the clean face and the gas. A tilt is from the face's normal, and the thickness runs from the clean face's highest atom to each molecule's highest, both other than H, and is averaged over the cell's molecules. The change of work function is that of the vacuum level over the face, against that under the slab.", "layers": [{"molecules_per_nm²": 5.0, "area_per_molecule_Å²": 20.0, "molecules_in_the_cell": 2, "k_points": "5×9", "energy_of_the_equation_per_molecule_eV": {"rev-vdW-DF2": -0.62, "r²SCAN+rVV10": -0.82, "optB88-vdW": -0.84, "BEEF-vdW": -0.14}, "energy_per_area_in_rev-vdW-DF2_eV_per_nm²": -3.1, "change_of_work_function_eV": {"rev-vdW-DF2": -2.34, "r²SCAN+rVV10": -2.35, "optB88-vdW": -2.29, "BEEF-vdW": -2.18}, "work_function_of_the_clean_slab_eV": {"rev-vdW-DF2": 5.96, "r²SCAN+rVV10": 5.83, "optB88-vdW": 5.98, "BEEF-vdW": 5.92}, "tilt_of_each_tail_degrees": [4, 7], "thickness_Å": 7.0, "each_molecule's_bonds_to_the_face_Å": ["O–Pt 2.11, O–Pt 2.12", "O–Pt 2.11, O–Pt 2.12"], "packings_relaxed_with_the_potential": 80, "DFT's_other_packings_above_it_eV_per_molecule": [0.02, 0.05]}, {"molecules_per_nm²": 4.28, "area_per_molecule_Å²": 23.4, "molecules_in_the_cell": 2, "k_points": "4×9", "energy_of_the_equation_per_molecule_eV": {"rev-vdW-DF2": -0.59, "r²SCAN+rVV10": -0.78, "optB88-vdW": -0.77, "BEEF-vdW": -0.15}, "energy_per_area_in_rev-vdW-DF2_eV_per_nm²": -2.5, "change_of_work_function_eV": {"rev-vdW-DF2": -2.23, "r²SCAN+rVV10": -2.25, "optB88-vdW": -2.19, "BEEF-vdW": -2.07}, "work_function_of_the_clean_slab_eV": {"rev-vdW-DF2": 5.99, "r²SCAN+rVV10": 5.84, "optB88-vdW": 5.99, "BEEF-vdW": 5.92}, "tilt_of_each_tail_degrees": [8, 10], "thickness_Å": 6.9, "each_molecule's_bonds_to_the_face_Å": ["O–Pt 2.10, O–Pt 2.11", "O–Pt 2.10, O–Pt 2.11"], "packings_relaxed_with_the_potential": 80, "DFT's_other_packings_above_it_eV_per_molecule": [0.04, 0.04]}, {"molecules_per_nm²": 3.75, "area_per_molecule_Å²": 26.7, "molecules_in_the_cell": 2, "k_points": "6×6", "energy_of_the_equation_per_molecule_eV": {"rev-vdW-DF2": -0.72, "r²SCAN+rVV10": -0.97, "optB88-vdW": -0.69, "BEEF-vdW": 0.19}, "energy_per_area_in_rev-vdW-DF2_eV_per_nm²": -2.7, "change_of_work_function_eV": {"rev-vdW-DF2": -1.65, "r²SCAN+rVV10": -1.64, "optB88-vdW": -1.6, "BEEF-vdW": -1.45}, "work_function_of_the_clean_slab_eV": {"rev-vdW-DF2": 6.0, "r²SCAN+rVV10": 5.84, "optB88-vdW": 6.01, "BEEF-vdW": 5.93}, "tilt_of_each_tail_degrees": [91, 2], "thickness_Å": 5.5, "each_molecule's_bonds_to_the_face_Å": ["O–Pt 2.09, C–Pt 2.16, C–Pt 2.16, C–Pt 2.18, C–Pt 2.21, C–Pt 2.24, C–Pt 2.26", "O–Pt 2.14, O–Pt 2.19"], "packings_relaxed_with_the_potential": 59, "doubts": ["Some of these results are doubtful; see the notes after them."], "notes_on_the_results": {"doubts": ["A ring has leant over, and binds the metal through its own carbons, so its values are unlike an upright layer's, which in BEEF-vdW is often the lower."]}}], "between_the_densities": {"molecules_per_nm²_with_the_lowest_energy_per_molecule": {"rev-vdW-DF2": 3.75, "r²SCAN+rVV10": 3.75, "optB88-vdW": 5.0, "BEEF-vdW": 4.28}, "one_density_is_within_0.05_eV_of_the_lowest_in_every_method": false, "energy_of_each_added_molecule_eV": {"from 3.75 to 4.28 per nm²": {"rev-vdW-DF2": 0.3, "r²SCAN+rVV10": 0.6, "optB88-vdW": -1.3, "BEEF-vdW": -2.6}, "from 4.28 to 5.00 per nm²": {"rev-vdW-DF2": -0.8, "r²SCAN+rVV10": -1.1, "optB88-vdW": -1.3, "BEEF-vdW": -0.1}}, "note": "An added molecule's energy is a small difference between two layers, which magnifies their errors several times."}, "structure_of_one_layer": {"molecules_per_nm²": 5.0, "cell_Å": [[-8.327, 0.0, 0.0], [0.0, -4.807, 0.0], [0.0, 0.0, 30.0]], "atoms_Å": ["Pt -2.78 -3.21 1.00 held", "Pt -1.39 -4.01 3.27 held", "Pt -0.02 0.11 5.52", "Pt -6.92 -0.46 7.77", "Pt 0.00 -3.21 1.00 held", "Pt -6.94 -4.01 3.27 held", "Pt -5.51 0.09 5.52", "Pt -4.19 -0.43 7.90", "Pt -1.39 -0.80 1.00 held", "Pt 0.00 -1.60 3.27 held", "Pt -6.98 -2.31 5.52", "Pt -5.57 -2.86 7.77", "Pt -5.55 -3.21 1.00 held", "Pt -4.16 -4.01 3.27 held", "Pt -2.76 0.12 5.64", "Pt -1.37 -0.35 7.94", "Pt -6.94 -0.80 1.00 held", "Pt -5.55 -1.60 3.27 held", "Pt -4.14 -2.29 5.52", "Pt -2.79 -2.75 7.94", "Pt -4.16 -0.80 1.00 held", "Pt -2.78 -1.60 3.27 held", "Pt -1.40 -2.28 5.64", "Pt 0.03 -2.83 7.91", "O -9.40 -0.26 10.02", "C -8.72 0.68 10.57", "O -8.21 1.70 10.00", "C -8.54 0.58 12.05", "C -7.74 1.51 12.73", "C -7.66 1.46 14.12", "C -8.36 0.49 14.84", "C -9.13 -0.46 14.16", "C -9.21 -0.42 12.77", "H -7.22 2.29 12.17", "H -7.05 2.19 14.65", "H -8.31 0.46 15.93", "H -9.68 -1.23 14.70", "H -9.80 -1.16 12.22", "O -3.11 -2.66 10.03", "C -3.80 -1.72 10.57", "O -4.29 -0.70 9.99", "C -4.04 -1.83 12.04", "C -4.88 -0.90 12.68", "C -5.04 -0.96 14.06", "C -4.36 -1.93 14.81", "C -3.54 -2.86 14.17", "C -3.40 -2.82 12.78", "H -5.39 -0.14 12.09", "H -5.69 -0.24 14.56", "H -4.48 -1.96 15.90", "H -3.03 -3.64 14.74", "H -2.77 -3.55 12.27"]}, "run_times": ["rev-vdW-DF2 relaxation of a molecule in VASP, with the learned potential PET-MAD-S choosing the steps (15 atoms): 346 s on 32 vCPUs (AMD EPYC).", "single points of a molecule in VASP, in rev-vdW-DF2, optB88-vdW, BEEF-vdW (15 atoms): 244 s on 32 vCPUs (AMD EPYC).", "single points of a molecule in VASP, in r²SCAN+rVV10 (15 atoms): 182 s on 32 vCPUs (AMD EPYC).", "rev-vdW-DF2 relaxation of a molecule in VASP, with the learned potential PET-MAD-S choosing the steps (2 atoms): 160 s on 8 vCPUs (AMD EPYC).", "single points of a molecule in VASP, in rev-vdW-DF2, optB88-vdW, BEEF-vdW (2 atoms): 206 s on 8 vCPUs (AMD EPYC).", "single points of a molecule in VASP, in r²SCAN+rVV10 (2 atoms): 183 s on 8 vCPUs (AMD EPYC).", "search over packings with the learned potential PET-MAD-S and D3, 5 runs (52 to 60 atoms): 191 to 683 s each on 32 vCPUs (AMD EPYC, Intel Xeon).", "rev-vdW-DF2 relaxation in VASP, with the learned potential PET-MAD-S choosing the steps, 7 runs (52 to 60 atoms): 579 to 4,277 s each on 32 vCPUs (AMD EPYC, Intel Xeon).", "rev-vdW-DF2 relaxation in VASP, with the learned potential PET-MAD-S choosing the steps, 13 runs (16 to 32 atoms): 722 to 4,618 s each on 16 vCPUs (AMD EPYC, Intel Xeon).", "single points in VASP, in rev-vdW-DF2, optB88-vdW, BEEF-vdW, 5 runs (52 to 60 atoms): 1,815 to 2,991 s each on 32 vCPUs (AMD EPYC, Intel Xeon).", "single points in VASP, in rev-vdW-DF2, optB88-vdW, BEEF-vdW, 7 runs (16 to 32 atoms): 1,152 to 3,346 s each on 16 vCPUs (AMD EPYC, Intel Xeon).", "single points in VASP, in r²SCAN+rVV10, 6 runs (24 to 60 atoms): 2,344 to 8,880 s each on 32 vCPUs (AMD EPYC, Intel Xeon).", "single points in VASP, in rev-vdW-DF2, with spin, 3 runs (52 to 60 atoms): 475 to 1,300 s each on 32 vCPUs (AMD EPYC, Intel Xeon).", "search over packings with the learned potential PET-MAD-S and D3, 2 runs (30 atoms): 138 to 185 s each on 16 vCPUs (Intel Xeon)."]}